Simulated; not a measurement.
{"series": "Ordered monolayers: Ge–H* + R–CH=CH₂ → Ge–CH₂CH₂R*; Ge(100)-(2×1), with one H on each dimer atom; 3.13 molecules per nm²", "what_changes": "the tail", "about": "These values are gathered from the members' own records, and the series may have further members that aren't given here. A pair of members is compared in the methods that have both. The methods disagree on it if two put it in opposite orders, each by more than any stated margin, and it's otherwise too close to tell if one is within that margin. Signs are counted likewise. A percentage is null where the mean size is within the margin. Agreement between methods doesn't show that they're right.", "quantities": [{"quantity": "the energy of the equation, per molecule, in eV", "methods_and_checks": ["Plane-wave PAW DFT in VASP 6.6.1, at 0 K with no vibrations. rev-vdW-DF2 relaxed the structures, and r²SCAN+rVV10, optB88-vdW and BEEF-vdW are single points on those. These calculations missed our marks against measured monolayers, as their changes of work function are off by 69 to 87%, mostly too negative, and their energies are unchecked. A second, harder search of 55 random layers found a packing over 0.1 eV lower for 3 of them, by up to 0.3 eV (16%). It moved their changes of work function, which depend strongly on the packing, by about 0.14 eV (12%) on average, and by up to 1.6 eV."], "members": [{"member": "R = ethyl", "rev-vdW-DF2": -1.47, "r²SCAN+rVV10": -1.6, "optB88-vdW": -1.55, "BEEF-vdW": -1.24}, {"member": "R = butyl", "rev-vdW-DF2": -1.62, "r²SCAN+rVV10": -1.73, "optB88-vdW": -1.77, "BEEF-vdW": -1.35}, {"member": "R = 1H,1H,2H,2H-perfluorohexyl", "rev-vdW-DF2": -1.76, "r²SCAN+rVV10": -1.95, "optB88-vdW": -2.06, "BEEF-vdW": -1.63}, {"member": "R = pentafluorophenyl", "rev-vdW-DF2": -1.59, "r²SCAN+rVV10": -1.74, "optB88-vdW": -1.78, "BEEF-vdW": -1.44}, {"member": "R = phenyl", "rev-vdW-DF2": -1.47, "r²SCAN+rVV10": -1.61, "optB88-vdW": -1.61, "BEEF-vdW": -1.18}, {"member": "R = benzyl", "rev-vdW-DF2": -1.71, "r²SCAN+rVV10": -1.85, "optB88-vdW": -1.9, "BEEF-vdW": -1.37}, {"member": "R = octyl", "rev-vdW-DF2": -1.97, "r²SCAN+rVV10": -2.09, "optB88-vdW": -2.26, "BEEF-vdW": -1.62}, {"member": "R = 1H,1H,2H,2H-perfluorodecyl", "rev-vdW-DF2": -1.97, "r²SCAN+rVV10": -2.29, "optB88-vdW": -2.49, "BEEF-vdW": -1.92}, {"member": "R = 11-aminoundecyl", "rev-vdW-DF2": -2.36, "r²SCAN+rVV10": -2.5, "optB88-vdW": -2.79, "BEEF-vdW": -1.92}, {"member": "R = 11-hydroxyundecyl", "rev-vdW-DF2": -2.32, "r²SCAN+rVV10": -2.46, "optB88-vdW": -2.74, "BEEF-vdW": -1.88}, {"member": "R = undec-10-enyl", "rev-vdW-DF2": -2.21, "r²SCAN+rVV10": -2.35, "optB88-vdW": -2.6, "BEEF-vdW": -1.75}, {"member": "R = undecyl", "rev-vdW-DF2": -2.22, "r²SCAN+rVV10": -2.35, "optB88-vdW": -2.62, "BEEF-vdW": -1.79}, {"member": "R = 12,12,12-trifluorododecyl", "rev-vdW-DF2": -2.23, "r²SCAN+rVV10": -2.33, "optB88-vdW": -2.67, "BEEF-vdW": -1.99}, {"member": "R = biphenyl-4-yl", "rev-vdW-DF2": -1.79, "r²SCAN+rVV10": -1.91, "optB88-vdW": -2.07, "BEEF-vdW": -1.53}, {"member": "R = dodecyl", "rev-vdW-DF2": -2.32, "r²SCAN+rVV10": -2.45, "optB88-vdW": -2.76, "BEEF-vdW": -1.85}, {"member": "R = octadecyl", "rev-vdW-DF2": -2.85, "r²SCAN+rVV10": -3.0, "optB88-vdW": -3.5, "BEEF-vdW": -2.22}], "agreement": {"margin": 0.1, "all methods": {"on_each_member's_sign": {"agree": 16, "disagree": 0}, "on_each_pair's_order": {"agree": 91, "disagree": 4, "too_close_to_tell": 25}}, "r²SCAN+rVV10 against rev-vdW-DF2": {"on_each_member's_sign": {"agree": 16, "disagree": 0}, "on_each_pair's_order": {"agree": 99, "disagree": 0, "too_close_to_tell": 21}, "mean_difference": -0.147, "mean_absolute_difference_as_percent_of_the_mean_size": 7.4, "mean_absolute_difference_in_changes_between_members_as_percent_of_their_mean_size": 9.5}, "optB88-vdW against rev-vdW-DF2": {"on_each_member's_sign": {"agree": 16, "disagree": 0}, "on_each_pair's_order": {"agree": 103, "disagree": 0, "too_close_to_tell": 17}, "mean_difference": -0.332, "mean_absolute_difference_as_percent_of_the_mean_size": 16.7, "mean_absolute_difference_in_changes_between_members_as_percent_of_their_mean_size": 40.4}, "BEEF-vdW against rev-vdW-DF2": {"on_each_member's_sign": {"agree": 16, "disagree": 0}, "on_each_pair's_order": {"agree": 91, "disagree": 2, "too_close_to_tell": 27}, "mean_difference": 0.324, "mean_absolute_difference_as_percent_of_the_mean_size": 16.3, "mean_absolute_difference_in_changes_between_members_as_percent_of_their_mean_size": 39.0}}}, {"quantity": "the change of work function, in eV", "methods_and_checks": ["Plane-wave PAW DFT in VASP 6.6.1, at 0 K with no vibrations. rev-vdW-DF2 relaxed the structures, and r²SCAN+rVV10, optB88-vdW and BEEF-vdW are single points on those. These calculations missed our marks against measured monolayers, as their changes of work function are off by 69 to 87%, mostly too negative, and their energies are unchecked. A second, harder search of 55 random layers found a packing over 0.1 eV lower for 3 of them, by up to 0.3 eV (16%). It moved their changes of work function, which depend strongly on the packing, by about 0.14 eV (12%) on average, and by up to 1.6 eV."], "members": [{"member": "R = ethyl", "rev-vdW-DF2": -0.65, "r²SCAN+rVV10": -0.65, "optB88-vdW": -0.66, "BEEF-vdW": -0.67}, {"member": "R = butyl", "rev-vdW-DF2": -0.65, "r²SCAN+rVV10": -0.65, "optB88-vdW": -0.66, "BEEF-vdW": -0.67}, {"member": "R = 1H,1H,2H,2H-perfluorohexyl", "rev-vdW-DF2": 0.07, "r²SCAN+rVV10": 0.09, "optB88-vdW": 0.07, "BEEF-vdW": 0.06}, {"member": "R = pentafluorophenyl", "rev-vdW-DF2": 0.59, "r²SCAN+rVV10": 0.59, "optB88-vdW": 0.59, "BEEF-vdW": 0.6}, {"member": "R = phenyl", "rev-vdW-DF2": -0.51, "r²SCAN+rVV10": -0.5, "optB88-vdW": -0.52, "BEEF-vdW": -0.52}, {"member": "R = benzyl", "rev-vdW-DF2": -0.66, "r²SCAN+rVV10": -0.65, "optB88-vdW": -0.67, "BEEF-vdW": -0.67}, {"member": "R = octyl", "rev-vdW-DF2": -0.67, "r²SCAN+rVV10": -0.67, "optB88-vdW": -0.68, "BEEF-vdW": -0.69}, {"member": "R = 1H,1H,2H,2H-perfluorodecyl", "rev-vdW-DF2": 0.5, "r²SCAN+rVV10": 0.51, "optB88-vdW": 0.49, "BEEF-vdW": 0.49}, {"member": "R = 11-aminoundecyl", "rev-vdW-DF2": -1.31, "r²SCAN+rVV10": -1.31, "optB88-vdW": -1.32, "BEEF-vdW": -1.31}, {"member": "R = 11-hydroxyundecyl", "rev-vdW-DF2": -0.24, "r²SCAN+rVV10": -0.23, "optB88-vdW": -0.25, "BEEF-vdW": -0.26}, {"member": "R = undec-10-enyl", "rev-vdW-DF2": -0.52, "r²SCAN+rVV10": -0.51, "optB88-vdW": -0.53, "BEEF-vdW": -0.54}, {"member": "R = undecyl", "rev-vdW-DF2": -0.59, "r²SCAN+rVV10": -0.58, "optB88-vdW": -0.6, "BEEF-vdW": -0.61}, {"member": "R = 12,12,12-trifluorododecyl", "rev-vdW-DF2": 0.37, "r²SCAN+rVV10": 0.38, "optB88-vdW": 0.36, "BEEF-vdW": 0.36}, {"member": "R = biphenyl-4-yl", "rev-vdW-DF2": -0.54, "r²SCAN+rVV10": -0.54, "optB88-vdW": -0.56, "BEEF-vdW": -0.56}, {"member": "R = dodecyl", "rev-vdW-DF2": -0.68, "r²SCAN+rVV10": -0.68, "optB88-vdW": -0.69, "BEEF-vdW": -0.7}, {"member": "R = octadecyl", "rev-vdW-DF2": -0.68, "r²SCAN+rVV10": -0.67, "optB88-vdW": -0.69, "BEEF-vdW": -0.7}], "agreement": {"margin": 0.3, "all methods": {"on_each_member's_sign": {"agree": 14, "disagree": 0, "too_close_to_tell": 2}, "on_each_pair's_order": {"agree": 68, "disagree": 0, "too_close_to_tell": 52}}, "r²SCAN+rVV10 against rev-vdW-DF2": {"on_each_member's_sign": {"agree": 14, "disagree": 0, "too_close_to_tell": 2}, "on_each_pair's_order": {"agree": 68, "disagree": 0, "too_close_to_tell": 52}, "mean_difference": 0.00625, "mean_absolute_difference_as_percent_of_the_mean_size": 1.1, "mean_absolute_difference_in_changes_between_members_as_percent_of_their_mean_size": 1.2}, "optB88-vdW against rev-vdW-DF2": {"on_each_member's_sign": {"agree": 14, "disagree": 0, "too_close_to_tell": 2}, "on_each_pair's_order": {"agree": 68, "disagree": 0, "too_close_to_tell": 52}, "mean_difference": -0.00937, "mean_absolute_difference_as_percent_of_the_mean_size": 1.6, "mean_absolute_difference_in_changes_between_members_as_percent_of_their_mean_size": 0.7}, "BEEF-vdW against rev-vdW-DF2": {"on_each_member's_sign": {"agree": 14, "disagree": 0, "too_close_to_tell": 2}, "on_each_pair's_order": {"agree": 68, "disagree": 0, "too_close_to_tell": 52}, "mean_difference": -0.0137, "mean_absolute_difference_as_percent_of_the_mean_size": 2.6, "mean_absolute_difference_in_changes_between_members_as_percent_of_their_mean_size": 1.6}}}]}